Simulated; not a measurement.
{"formula": "SrRh6Sn3Si", "space_group": "P-6m2", "property": "plasma frequency and Fermi velocity", "method": {"name": "r²SCAN", "program": "The DFT code and BoltzTraP2 26.3.1", "known_error": "In our tests on 28 metals, its plasma frequencies missed the measured ones by 13% in the median and were mostly too high, most of all in the magnets Fe and FeSn, at 1.7 and 2.6 times the measured."}, "notes": ["BoltzTraP2 interpolated the bands from 108 irreducible k-points. The sums over the Fermi surface are at 300 K, without spin–orbit coupling. The plasma frequency is Drude's, unscreened. All electrons are taken to have one mean free path λ, which isn't calculated. Correlations that make electrons heavier are left out."], "values": {"plasma_frequency_eV": 3.0, "rms_fermi_velocity_1e5_m_per_s": 3.13, "resistivity_times_mean_free_path_1e-16_ohm_m2": 20.6, "lowest_plasma_frequency_eV": 2.92, "highest_plasma_frequency_eV": 3.04, "resistivity_times_mean_free_path_along_best_axis_1e-16_ohm_m2": 18.9, "resistivity_times_mean_free_path_along_worst_axis_1e-16_ohm_m2": 25.2}, "structure": {"cell": {"a": 7.486, "c": 3.955}, "sites": [["Sr", "1a", 0, 0, 0], ["Rh", "3j", 0.5208, 0.4792, 0], ["Rh", "3k", 0.2118, 0.7882, 0.5], ["Sn", "3k", 0.8037, 0.1963, 0.5], ["Si", "1c", "1/3", "2/3", 0]], "relaxed_in": "r²SCAN", "starting_structure": "a guess, made by putting other elements into another crystal's structure, and relaxing or resizing it with learned potentials"}, "ground_state": {"method": "r²SCAN", "program": "dft", "energy_above_hull_meV_per_atom": 0, "magnetic_order": "none"}, "notes_on_the_results": {"notes": ["The plasma frequency is 3.04 eV in the ab plane and 2.92 along c, with a root mean square of 3.00. On their own k-mesh, these sums have 0.61 states per eV and atom at the Fermi level.", "The resistivity times λ is 18.9 × 10⁻¹⁶ Ω m² in the ab plane and 25.2 along c, with a harmonic mean of 20.6."]}, "run_times": {"this_property": ["r²SCAN single point with band energies (11 atoms, 270 k-points, bands at 56 k-points): 34 s on 4 vCPUs (AMD EPYC).", "r²SCAN single point with band energies, 2 runs (11 atoms, 270 k-points): 15 s (bands at 108 k-points) and 35 s (bands at 320 k-points) on 16 vCPUs.", "BoltzTraP2, band interpolation and Boltzmann transport, 2 runs (11 atoms, 7 bands): 4 s (56 irreducible k-points) and 5 s (108 irreducible k-points) on 4 vCPUs (AMD EPYC).", "Together these used 16 vCPU-minutes."]}}